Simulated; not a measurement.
{"reaction": "MoCl5 + HI → MoCl4I + HCl", "what": "Protolysis in the gas: the I of HI takes the place of Cl on Mo, and that leaves with its H.", "about": "One reaction of two uncharged molecules in the gas. The first is a precursor for atomic layer or chemical vapour deposition, a fragment of one or the product of its earlier exchanges, and the other a co-reactant, etchant, by-product or radical that it may meet. Such reactions run where doses overlap, and are only analogues of those on a surface. The reaction was listed by rule, so the same pair may react faster in another way, and its molecules may never have been made. Each is taken as a monomer, though some, such as BH3 and many of Al's, dimerise. Formulas show which atoms are joined, and no multiple bonds.", "method": {"program": "PySCF 2.15.1, in Gaussian basis sets with density fitting. Elements beyond Kr have scalar-relativistic core potentials, and lighter ones no relativity.", "search": "The learned potential OrbMol-v2 searched each molecule's shapes, conformers and spins. It sought the path from random guesses with the bonds half made, and by drawing the free molecules together, and followed each saddle down on both sides. Isomers of one complex are taken to interconvert freely.", "structures": "The lowest few forms of each molecule and the lowest path's saddles were relaxed in ωB97X-D3(BJ), in def2-TZVP with def2-SVP on C and H. So were that path's intermediates, and the reactants' complex and the deepest one where the potential binds them by over 34 kJ/mol, in one whole spin. That functional also gave the harmonic vibrations (by finite differences), the dipoles, the Mayer bond orders and the Hirshfeld charges, whose free atoms are spherical, spin-restricted Hartree–Fock ones.", "energies": "Single points on those structures in def2-TZVPD, with no counterpoise correction. ωB97M-V is the main method, and each molecule has the spin that is lowest in it. Open shells are unrestricted, and so is a singlet saddle, pair's complex or molecule with a partly filled d shell, where ωB97X-D3(BJ) finds that lower. Those states were tested for stability only in that functional, from which the others start. The d⁰ molecules of Cr, Ru and Os were tested too, unless a doubt says otherwise, but are taken as open shells only where all four functionals prefer that by 8 kJ/mol or more, since exact exchange favours it. Other singlet molecules are restricted and untested. r²SCAN has no exact exchange, and usually puts barriers too low. Spin–orbit coupling is left out, but for the levels of free O, OH and halogen atoms, which are from separate first-order PBE0 runs in our DFT code.", "CCSD(T)": "On restricted Hartree–Fock orbitals with a frozen core, in def2-TZVPP, plus MP2's change on going to def2-QZVPP. It isn't extrapolated to a complete basis. Transition metals' outer s and p shells, and the d shells of Ga to Br and In to I, are correlated in these valence bases with no counterpoise correction, which overbinds their saddles and complexes (by up to 26 kJ/mol, or 39%, in a few tests in MP2).", "thermal_terms": "Ideal gases at 1 bar, of rigid rotors with unscaled harmonic vibrations, each in one conformer. The entropy of modes under about 100 cm⁻¹ is damped by Grimme's formula. All the methods share these terms.", "rates": "Transition-state theory from the free reactants over each saddle, with Eckart's tunnelling. That is in series with their meeting, as hard spheres 5 Å across, and with the products' parting, by detailed balance with such a meeting (or for a single product, with its falling apart at kT/h). They're forward rates, in the limit of high pressure, with any complex in a steady state. An error of 10 kJ/mol changes one eightfold at 300 °C. The shared entropies' error can be tenfold too, and isn't in the spread."}, "known_errors": ["Against measurements on small molecules, ωB97M-V missed three of our five marks. Its reaction enthalpies are off by 7 kJ/mol on average (8%) in 27 cases with no transition metal, which passed, and by 20 (24%) in 14 with one, which missed. Its 16 rates of abstraction are off threefold on average, which passed. Its 12 other rates are off twentyfold, and their changes between like cases by 106%, which missed. The worst are its only two of transition metals: Ti(NMe2)4 with NH3 is ten million times too slow, for no known reason, and Fe(CO)4 with H2, which changes spin, 20,000 times too fast. Its 20 activation energies are off by 7 kJ/mol (42%), which missed. In that order CCSD(T), which lacks that Ti case, is off by 6%, 16%, elevenfold, eightfold and 21%. Four more cases have no calculated rate. Nearly all the rates are of silanes and germanes, and none is of Mo, W, Ru, Rh or Ir, nor of an exchange between centres, a silylation, an addition to an oxo or a transfer of O.", "In 47 random cases with a rate, most of them small, a separate search from other random starts gave one over ten times higher in 1 (2%), by 300,000 times, and over ten times lower in 2.", "DFT refines only the potential's lowest saddle for a stage, unless that fails. "], "molecules": {"MoCl5": {"spin": "doublet", "reacting_bonds": ["Mo–Cl 2.28 Å, order 1.13"], "charges_e": ["Mo +0.65"], "dipole_D": 1.23, "symmetry_number": 2}, "HI": {"spin": "singlet", "reacting_bonds": ["H–I 1.61 Å, order 0.99"], "dipole_D": 0.51, "symmetry_number": 1}, "MoCl4I": {"spin": "doublet", "reacting_bonds": ["Mo–I 2.54 Å, order 1.31"], "charges_e": ["Mo +0.59"], "dipole_D": 0.55, "symmetry_number": 2}, "HCl": {"spin": "singlet", "reacting_bonds": ["H–Cl 1.28 Å, order 0.99"], "dipole_D": 1.26, "symmetry_number": 1}}, "reaction_enthalpy_at_298_K_kJ_mol": {"ωB97M-V": -7.5, "PW6B95-D3(BJ)": -16.2, "PBE0-D3(BJ)": -14.8, "r²SCAN-D4": -8.9, "CCSD(T)": -19.3, "range": "11.8 kJ/mol, 88% of their mean size", "signs": "agree"}, "of_which_zero_point_kJ_mol": 1.6, "reaction_entropy_at_298_K_J_mol_K": -1.6, "ωB97M-V_reaction_free_energy_at_1_bar_kJ_mol": {"100 °C": -6.7, "200 °C": -6.3, "300 °C": -5.8, "400 °C": -5.2}, "paths": [{"whole_spin": "doublet", "tries": 192, "path": "The lowest found. A lower one may exist.", "stages": [{"saddle_between": "the reactants' complex and the products' complex, by descents in DFT", "imaginary_mode_cm-1": "566i", "enthalpy_over_the_free_reactants_at_298_K_kJ_mol": {"ωB97M-V": 28.2, "PW6B95-D3(BJ)": 13.8, "PBE0-D3(BJ)": 8.1, "r²SCAN-D4": 9.9, "CCSD(T)": 18.6, "range": "20.1 kJ/mol, 128% of their mean size", "signs": "agree"}, "of_which_zero_point_kJ_mol": -1.8, "entropy_at_298_K_J_mol_K": -153.7, "parting": ["Mo–Cl 2.49 Å, order 0.71", "H–I 1.79 Å, order 0.59"], "forming": ["Mo–I 2.89 Å, order 0.65", "H–Cl 1.70 Å, order 0.31"], "charge_on_the_first_reactants_atoms_e": -0.04, "spin_on_them": 0.98, "structure_Å": "Mo 0.00 0.00 0.00; Cl 1.39 1.01 -1.43; Cl 1.42 -0.02 1.71; Cl -1.77 -1.12 1.33; Cl -1.09 1.88 0.53; Cl 0.42 -2.06 -0.76; I -2.19 -0.23 -1.87; H -2.43 -0.86 -0.21"}]}], "rates": {"°C": [100, 200, 300, 400], "log10_rate_constant_cm3_per_molecule_and_s": {"ωB97M-V": [-18.3, -17.3, -16.6, -16.1], "PW6B95-D3(BJ)": [-16.3, -15.7, -15.3, -15.0], "PBE0-D3(BJ)": [-15.5, -15.1, -14.8, -14.6], "r²SCAN-D4": [-15.7, -15.3, -15.0, -14.7], "CCSD(T)": [-17.0, -16.3, -15.8, -15.4], "range": [2.8, 2.2, 1.8, 1.5]}, "ωB97M-V_log10_chance_per_collision": [-8.7, -7.7, -7.1, -6.6], "ωB97M-V_limited_at_300_°C_by": "a saddle", "ωB97M-V_tunnelling_factor_at_the_highest_saddle": [1.2, 1.1, 1.1, 1.1]}, "run_times": ["search over shapes, conformers and spins, with the learned potential OrbMol-v2, 4 runs (2 to 6 atoms): 7 to 25 s each on 4 vCPUs (AMD EPYC, Intel Xeon).", "ωB97X-D3(BJ) relaxations and vibrations, and single points in four functionals, in PySCF, 2 runs (6 atoms): 1,621 to 4,352 s each on 16 vCPUs (AMD EPYC).", "ωB97X-D3(BJ) relaxations and vibrations, and single points in four functionals, in PySCF, 2 runs (2 atoms): 8 to 11 s each on 4 vCPUs (AMD EPYC).", "search for a reaction's path, with the learned potential OrbMol-v2, 2 runs (8 atoms): 115 to 139 s each on 16 vCPUs (AMD EPYC, Intel Xeon).", "ωB97X-D3(BJ) saddle search and vibrations, and single points in four functionals, in PySCF (8 atoms): 5,808 s on 8 vCPUs (AMD EPYC).", "CCSD(T) in a triple-zeta basis, and MP2 in that and a quadruple-zeta one, in PySCF (8 atoms): 12,443 s on 32 vCPUs (AMD EPYC).", "CCSD(T) in a triple-zeta basis, and MP2 in that and a quadruple-zeta one, in PySCF, 2 runs (6 atoms): 2,445 to 6,350 s each on 16 vCPUs (AMD EPYC).", "CCSD(T) in a triple-zeta basis, and MP2 in that and a quadruple-zeta one, in PySCF, 2 runs (2 atoms): 4 to 5 s each on 4 vCPUs (AMD EPYC)."]}